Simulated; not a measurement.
{"series": "Adsorption of compounds of Al on θ-TaN(0001), with a full layer of NH in the places of the next N, beyond DFT", "what_changes": "the ligands", "about": "These values are gathered from the members' own records, and the series may have further members that aren't given here. A pair of members is compared in the methods that have both. The methods disagree on it if two put it in opposite orders, each by more than any stated margin, and it's otherwise too close to tell if one is within that margin. Signs are counted likewise. A percentage is null where the mean size is within the margin. Agreement between methods doesn't show that they're right.", "quantities": [{"quantity": "adsorption energy, in eV", "methods_and_checks": ["Plane-wave PAW DFT, with one adsorbate in a periodic slab's cell. A learned potential proposed the poses, r²SCAN+rVV10 relaxed the best, and the other functionals took its lowest structure, which they relaxed again on metals and left as it was elsewhere, so another form may be lower in them. Each value is for the lowest structure found in which the adsorbate stays whole, counted from the clean slab and the free adsorbate, and is negative for binding. A member that reacted in every start, or in effect in its lowest structure, is missing. Reactions weren't searched for and no barrier was calculated, so a member with no remark on a lower product may be only metastable too. Members can also differ in their cell, as each one's coverage shows, and unlike surfaces in their slab's thickness and in how fully they're ended. The methods beyond DFT are single points on r²SCAN+rVV10's structures. The RPA takes the whole slab and PBEsol's orbitals, and rSE adds renormalised single excitations. A CCSD(T)-corrected value is RPA+rSE's on the slab, or failing that r²SCAN+rVV10's, plus CCSD(T)'s difference from it on a capped cluster."], "members": [{"member": "AlCl3", "note": "1.1 per nm²; Al bonded to the surface's N at 1.85 Å, hydrogen-bonded, with 1 N–H bond of the slab opened; counted from the monomer, though its vapour can be largely dimers; in r²SCAN+rVV10 its class is unchecked against measurements; in RPA its class is unchecked against measurements", "RPA": -1.77, "r²SCAN+rVV10": -2.06, "rev-vdW-DF2": -1.8, "vdW-DF2": -1.43}, {"member": "AlMe2Cl", "note": "1.1 per nm²; Al bonded to the surface's N at 1.99 Å, hydrogen-bonded; counted from the monomer, though its vapour can be largely dimers; in r²SCAN+rVV10 its class is unchecked against measurements; in RPA its class is unchecked against measurements", "RPA": -0.97, "r²SCAN+rVV10": -1.23, "rev-vdW-DF2": -0.99, "vdW-DF2": -0.67}, {"member": "AlMe3", "note": "1.1 per nm²; Al bonded to the surface's N at 2.05 Å; counted from the monomer, though its vapour can be largely dimers; in r²SCAN+rVV10 its class is unchecked against measurements; in RPA its class is unchecked against measurements", "RPA": -0.63, "r²SCAN+rVV10": -0.9, "rev-vdW-DF2": -0.67, "vdW-DF2": -0.37}], "agreement": {"margin": 0.05, "all methods": {"on_each_member's_sign": {"agree": 3, "disagree": 0}, "on_each_pair's_order": {"agree": 3, "disagree": 0}}, "r²SCAN+rVV10 against RPA": {"on_each_member's_sign": {"agree": 3, "disagree": 0}, "on_each_pair's_order": {"agree": 3, "disagree": 0}, "mean_difference": -0.273, "mean_absolute_difference_as_percent_of_the_mean_size": 24.3, "mean_absolute_difference_in_changes_between_members_as_percent_of_their_mean_size": 2.6}, "rev-vdW-DF2 against RPA": {"on_each_member's_sign": {"agree": 3, "disagree": 0}, "on_each_pair's_order": {"agree": 3, "disagree": 0}, "mean_difference": -0.03, "mean_absolute_difference_as_percent_of_the_mean_size": 2.7, "mean_absolute_difference_in_changes_between_members_as_percent_of_their_mean_size": 1.8}, "vdW-DF2 against RPA": {"on_each_member's_sign": {"agree": 3, "disagree": 0}, "on_each_pair's_order": {"agree": 3, "disagree": 0}, "mean_difference": 0.3, "mean_absolute_difference_as_percent_of_the_mean_size": 26.7, "mean_absolute_difference_in_changes_between_members_as_percent_of_their_mean_size": 7.0}}}]}